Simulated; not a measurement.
{"reaction": "TiBr4 + SiH2 → Ti(SiH2Br)Br3", "what": "Insertion in the gas: SiH2 inserts into the Ti–Br bond.", "about": "One reaction of two uncharged molecules in the gas. The first is a precursor for atomic layer or chemical vapour deposition, a fragment of one or the product of its earlier exchanges, and the other a co-reactant, etchant, by-product or radical that it may meet. Such reactions run where doses overlap, and are only analogues of those on a surface. The reaction was listed by rule, so the same pair may react faster in another way, and its molecules may never have been made. Each is taken as a monomer, though some, such as BH3 and many of Al's, dimerise. Formulas show which atoms are joined, and no multiple bonds.", "method": {"program": "PySCF 2.15.1, in Gaussian basis sets with density fitting. Elements beyond Kr have scalar-relativistic core potentials, and lighter ones no relativity.", "search": "The learned potential OrbMol-v2 searched each molecule's shapes, conformers and spins. It sought the path from random guesses with the bonds half made, and by drawing the free molecules together, and followed each saddle down on both sides. Isomers of one complex are taken to interconvert freely.", "structures": "The lowest few forms of each molecule and the lowest path's saddles were relaxed in ωB97X-D3(BJ), in def2-TZVP with def2-SVP on C and H. So were that path's intermediates, and the reactants' complex and the deepest one where the potential binds them by over 34 kJ/mol, in one whole spin. That functional also gave the harmonic vibrations (by finite differences), the dipoles, the Mayer bond orders and the Hirshfeld charges, whose free atoms are spherical, spin-restricted Hartree–Fock ones.", "energies": "Single points on those structures in def2-TZVPD, with no counterpoise correction. ωB97M-V is the main method, and each molecule has the spin that is lowest in it. Open shells are unrestricted, and so is a singlet saddle, pair's complex or molecule with a partly filled d shell, where ωB97X-D3(BJ) finds that lower. Those states were tested for stability only in that functional, from which the others start. The d⁰ molecules of Cr, Ru and Os were tested too, unless a doubt says otherwise, but are taken as open shells only where all four functionals prefer that by 8 kJ/mol or more, since exact exchange favours it. Other singlet molecules are restricted and untested. r²SCAN has no exact exchange, and usually puts barriers too low. Spin–orbit coupling is left out, but for the levels of free O, OH and halogen atoms, which are from separate first-order PBE0 runs in our DFT code.", "CCSD(T)": "On restricted Hartree–Fock orbitals with a frozen core, in def2-TZVPP, plus MP2's change on going to def2-QZVPP. It isn't extrapolated to a complete basis. Transition metals' outer s and p shells, and the d shells of Ga to Br and In to I, are correlated in these valence bases with no counterpoise correction, which overbinds their saddles and complexes (by up to 26 kJ/mol, or 39%, in a few tests in MP2).", "thermal_terms": "Ideal gases at 1 bar, of rigid rotors with unscaled harmonic vibrations, each in one conformer. The entropy of modes under about 100 cm⁻¹ is damped by Grimme's formula. All the methods share these terms.", "rates": "Transition-state theory from the free reactants over each saddle, with Eckart's tunnelling. That is in series with their meeting, as hard spheres 5 Å across, and with the products' parting, by detailed balance with such a meeting (or for a single product, with its falling apart at kT/h). They're forward rates, in the limit of high pressure, with any complex in a steady state. An error of 10 kJ/mol changes one eightfold at 300 °C. The shared entropies' error can be tenfold too, and isn't in the spread."}, "known_errors": ["Against measurements on small molecules, ωB97M-V missed three of our five marks. Its reaction enthalpies are off by 7 kJ/mol on average (8%) in 27 cases with no transition metal, which passed, and by 20 (24%) in 14 with one, which missed. Its 16 rates of abstraction are off threefold on average, which passed. Its 12 other rates are off twentyfold, and their changes between like cases by 106%, which missed. The worst are its only two of transition metals: Ti(NMe2)4 with NH3 is ten million times too slow, for no known reason, and Fe(CO)4 with H2, which changes spin, 20,000 times too fast. Its 20 activation energies are off by 7 kJ/mol (42%), which missed. In that order CCSD(T), which lacks that Ti case, is off by 6%, 16%, elevenfold, eightfold and 21%. Four more cases have no calculated rate. Nearly all the rates are of silanes and germanes, and none is of Mo, W, Ru, Rh or Ir, nor of an exchange between centres, a silylation, an addition to an oxo or a transfer of O.", "In 47 random cases with a rate, most of them small, a separate search from other random starts gave one over ten times higher in 1 (2%), by 300,000 times, and over ten times lower in 2.", "DFT refines only the potential's lowest saddle for a stage, unless that fails. "], "molecules": {"TiBr4": {"spin": "singlet", "reacting_bonds": ["Ti–Br 2.30 Å, order 1.24"], "dipole_D": 0.0, "symmetry_number": 12}, "SiH2": {"spin": "singlet", "dipole_D": 0.27, "symmetry_number": 2}, "Ti(SiH2Br)Br3": {"spin": "singlet", "reacting_bonds": ["Ti–Si 2.49 Å, order 0.94", "Si–Br 2.22 Å, order 1.11"], "dipole_D": 1.21, "symmetry_number": 1}}, "the_parted_bond_in_the_product": "Ti–Br 3.78 Å, order 0.06", "reaction_enthalpy_at_298_K_kJ_mol": {"ωB97M-V": -164.9, "PW6B95-D3(BJ)": -165.1, "PBE0-D3(BJ)": -175.0, "r²SCAN-D4": -163.2, "CCSD(T)": -151.3, "range": "23.7 kJ/mol, 14% of their mean size", "signs": "agree"}, "of_which_zero_point_kJ_mol": 15.3, "reaction_entropy_at_298_K_J_mol_K": -136.9, "ωB97M-V_reaction_free_energy_at_1_bar_kJ_mol": {"100 °C": -113.0, "200 °C": -98.1, "300 °C": -83.1, "400 °C": -68.2}, "paths": [{"whole_spin": "singlet", "tries": 64, "path": "The lowest found. A lower one may exist.", "stages": [{"no_barrier": "On the potential the free reactants can fall together into the product with no barrier. ωB97X-D3(BJ) single points at 26 places on that approach, from +1 to -206 kJ/mol over those molecules in their lowest spins, show none over 4 kJ/mol, though one between two of them wouldn't show, and that functional and basis tend to bind more than ωB97M-V does."}], "lowest_complexes_found": [{"what": "an intermediate with both the old and the new bonds, off the path that was found", "enthalpy_over_the_free_reactants_at_298_K_kJ_mol": {"ωB97M-V": -113.2, "PW6B95-D3(BJ)": -133.9, "PBE0-D3(BJ)": -132.7, "r²SCAN-D4": -125.8, "range": "20.7 kJ/mol, 16% of their mean size", "signs": "agree"}, "entropy_at_298_K_J_mol_K": -150.9, "parting": ["Ti–Br 2.62 Å, order 0.56"], "forming": ["Ti–Si 2.66 Å, order 0.56", "Si–Br 2.36 Å, order 0.82"], "other_bonds_between_the_two": ["Ti–H 1.96 Å, order 0.30", "Ti–H 1.96 Å, order 0.30"], "charge_on_the_first_reactants_atoms_e": -0.05}]}], "rates": {"no_saddle": "The methods enter only by the reaction's free energy, so their agreement says nothing of the rate's error.", "°C": [100, 200, 300, 400], "log10_rate_constant_cm3_per_molecule_and_s": {"hard spheres": [-9.4, -9.3, -9.3, -9.3]}, "ωB97M-V_log10_chance_per_collision": [0.0, 0.0, 0.0, 0.0], "ωB97M-V_limited_at_300_°C_by": "the reactants' meeting, so this is only a ceiling, and the need to line up can make the real rate far lower"}, "doubts": ["A single product has to lose its energy in collisions, so at a reactor's low pressure the rate can be far lower, or the product may fall apart in another way."], "run_times": ["search over shapes, conformers and spins, with the learned potential OrbMol-v2, 3 runs (3 to 8 atoms): 13 to 28 s each on 4 vCPUs (AMD EPYC, Intel Xeon).", "ωB97X-D3(BJ) relaxations and vibrations, and single points in four functionals, in PySCF, 2 runs (5 to 8 atoms): 581 to 963 s each on 8 vCPUs (AMD EPYC).", "ωB97X-D3(BJ) relaxations and vibrations, and single points in four functionals, in PySCF (3 atoms): 13 s on 4 vCPUs (AMD EPYC).", "search for a reaction's path, with the learned potential OrbMol-v2 (8 atoms): 143 s on 16 vCPUs (AMD EPYC).", "ωB97X-D3(BJ) single points along a path, in PySCF (8 atoms): 811 s on 8 vCPUs (Intel Xeon).", "ωB97X-D3(BJ) relaxation of a complex, its vibrations, and single points in four functionals, in PySCF (8 atoms): 1,580 s on 8 vCPUs (Intel Xeon).", "CCSD(T) in a triple-zeta basis, and MP2 in that and a quadruple-zeta one, in PySCF (5 atoms): 996 s on 16 vCPUs (AMD EPYC).", "CCSD(T) in a triple-zeta basis, and MP2 in that and a quadruple-zeta one, in PySCF (3 atoms): 7 s on 4 vCPUs (AMD EPYC).", "CCSD(T) in a triple-zeta basis, and MP2 in that and a quadruple-zeta one, in PySCF (8 atoms): 3,744 s on 32 vCPUs (AMD EPYC)."]}